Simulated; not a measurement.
{"reaction": "Rh(Me-amd)(CO)2 + Si2H6 → Rh(SiH3)(CO)2 + SiH3N(C(CH3)(NCH3))(CH3)", "what": "Silylation in the gas: Me-amd on Rh changes places with SiH3 on the Si of Si2H6.", "abbreviations": {"Me-amd": "N,N'-dimethylacetamidinate, C4H9N2"}, "about": "One reaction of two uncharged molecules in the gas. The first is a precursor for atomic layer or chemical vapour deposition, a fragment of one or the product of its earlier exchanges, and the other a co-reactant, etchant, by-product or radical that it may meet. Such reactions run where doses overlap, and are only analogues of those on a surface. The reaction was listed by rule, so the same pair may react faster in another way, and its molecules may never have been made. Each is taken as a monomer, though some, such as BH3 and many of Al's, dimerise. Formulas show which atoms are joined, and no multiple bonds.", "method": {"program": "PySCF 2.15.1, in Gaussian basis sets with density fitting. Elements beyond Kr have scalar-relativistic core potentials, and lighter ones no relativity.", "search": "The learned potential OrbMol-v2 searched each molecule's shapes, conformers and spins. It sought the path from random guesses with the bonds half made, and by drawing the free molecules together, and followed each saddle down on both sides. Isomers of one complex are taken to interconvert freely.", "structures": "The lowest few forms of each molecule and the lowest path's saddles were relaxed in ωB97X-D3(BJ), in def2-TZVP with def2-SVP on C and H. So were that path's intermediates, and the reactants' complex and the deepest one where the potential binds them by over 34 kJ/mol, in one whole spin. That functional also gave the harmonic vibrations (by finite differences), the dipoles, the Mayer bond orders and the Hirshfeld charges, whose free atoms are spherical, spin-restricted Hartree–Fock ones.", "energies": "Single points on those structures in def2-TZVPD, with no counterpoise correction. ωB97M-V is the main method, and each molecule has the spin that is lowest in it. Open shells are unrestricted, and so is a singlet saddle, pair's complex or molecule with a partly filled d shell, where ωB97X-D3(BJ) finds that lower. Those states were tested for stability only in that functional, from which the others start. The d⁰ molecules of Cr, Ru and Os were tested too, unless a doubt says otherwise, but are taken as open shells only where all four functionals prefer that by 8 kJ/mol or more, since exact exchange favours it. Other singlet molecules are restricted and untested. r²SCAN has no exact exchange, and usually puts barriers too low. Spin–orbit coupling is left out, but for the levels of free O, OH and halogen atoms, which are from separate first-order PBE0 runs in our DFT code.", "thermal_terms": "Ideal gases at 1 bar, of rigid rotors with unscaled harmonic vibrations, each in one conformer. The entropy of modes under about 100 cm⁻¹ is damped by Grimme's formula. All the methods share these terms.", "rates": "Transition-state theory from the free reactants over each saddle, with Eckart's tunnelling. That is in series with their meeting, as hard spheres 5 Å across, and with the products' parting, by detailed balance with such a meeting (or for a single product, with its falling apart at kT/h). They're forward rates, in the limit of high pressure, with any complex in a steady state. An error of 10 kJ/mol changes one eightfold at 300 °C. The shared entropies' error can be tenfold too, and isn't in the spread."}, "known_errors": ["Against measurements on small molecules, ωB97M-V missed three of our five marks. Its reaction enthalpies are off by 7 kJ/mol on average (8%) in 27 cases with no transition metal, which passed, and by 20 (24%) in 14 with one, which missed. Its 16 rates of abstraction are off threefold on average, which passed. Its 12 other rates are off twentyfold, and their changes between like cases by 106%, which missed. The worst are its only two of transition metals: Ti(NMe2)4 with NH3 is ten million times too slow, for no known reason, and Fe(CO)4 with H2, which changes spin, 20,000 times too fast. Its 20 activation energies are off by 7 kJ/mol (42%), which missed. In that order CCSD(T), which lacks that Ti case, is off by 6%, 16%, elevenfold, eightfold and 21%. Four more cases have no calculated rate. Nearly all the rates are of silanes and germanes, and none is of Mo, W, Ru, Rh or Ir, nor of an exchange between centres, a silylation, an addition to an oxo or a transfer of O.", "In 47 random cases with a rate, most of them small, a separate search from other random starts gave one over ten times higher in 1 (2%), by 300,000 times, and over ten times lower in 2.", "DFT refines only the potential's lowest saddle for a stage, unless that fails. "], "molecules": {"Rh(Me-amd)(CO)2": {"spin": "singlet", "reacting_bonds": ["Rh–N 2.07 Å, order 0.47; summed over that group's 2 donor atoms, 0.93"], "charges_e": ["Rh +0.22"], "dipole_D": 3.68, "symmetry_number": 1}, "Si2H6": {"spin": "singlet", "reacting_bonds": ["Si–Si 2.33 Å, order 0.95"], "charges_e": ["Si +0.20"], "dipole_D": 0.0, "symmetry_number": 6}, "Rh(SiH3)(CO)2": {"spin": "singlet", "reacting_bonds": ["Rh–Si 2.29 Å, order 1.06"], "charges_e": ["Rh +0.07"], "dipole_D": 2.26, "symmetry_number": 2}, "SiH3N(C(CH3)(NCH3))(CH3)": {"spin": "singlet", "reacting_bonds": ["Si–N 1.76 Å, order 0.94; summed over that group's 2 donor atoms, 1.14"], "charges_e": ["Si +0.32"], "dipole_D": 3.19, "symmetry_number": 1}}, "reaction_enthalpy_at_298_K_kJ_mol": {"ωB97M-V": 16.8, "PW6B95-D3(BJ)": 18.9, "PBE0-D3(BJ)": 31.6, "r²SCAN-D4": 45.2, "range": "28.4 kJ/mol, 101% of their mean size", "signs": "agree"}, "of_which_zero_point_kJ_mol": 3.2, "reaction_entropy_at_298_K_J_mol_K": 25.7, "ωB97M-V_reaction_free_energy_at_1_bar_kJ_mol": {"100 °C": 7.2, "200 °C": 4.7, "300 °C": 2.3, "400 °C": -0.1}, "paths": [{"whole_spin": "singlet", "tries": 216, "path": "The lowest that one search found. A lower one may exist.", "another_search": "Those tries were in two searches, of which the other gave a path that DFT didn't confirm whole.", "stages": [{"saddle_between": "the reactants' complex and an intermediate that of the reacting bonds has only the old Rh–N and the new Rh–Si, by descents in DFT", "imaginary_mode_cm-1": "199i", "enthalpy_over_the_free_reactants_at_298_K_kJ_mol": {"ωB97M-V": 40.5, "PW6B95-D3(BJ)": 38.5, "PBE0-D3(BJ)": 36.2, "r²SCAN-D4": 36.9, "range": "4.3 kJ/mol, 11% of their mean size", "signs": "agree"}, "of_which_zero_point_kJ_mol": 5.8, "entropy_at_298_K_J_mol_K": -174.9, "parting": ["Rh–N 2.06 Å, order 0.47; summed over that group's 2 donor atoms, 0.90", "Si–Si 2.42 Å, order 0.77"], "forming": ["Rh–Si 2.60 Å, order 0.38", "Si–N 2.85 Å, order 0.00"], "other_bonds_between_the_two": ["Rh–Si 2.76 Å, order 0.28"], "charge_on_the_first_reactants_atoms_e": 0.17, "structure_Å": "Rh 0.00 0.00 0.00; C 2.69 0.43 2.04; H 3.17 -0.41 1.52; H 3.24 1.35 1.78; H 2.80 0.24 3.12; N 1.30 0.49 1.64; C 0.40 1.29 2.16; C 0.61 2.23 3.32; H 1.59 2.07 3.79; H -0.17 2.09 4.07; H 0.56 3.27 2.97; N -0.75 1.18 1.51; C -1.88 2.05 1.70; H -2.12 2.20 2.77; H -1.73 3.05 1.24; H -2.77 1.60 1.23; C -1.08 0.65 -1.38; O -1.76 1.08 -2.19; C 1.09 -0.94 -1.22; O 1.77 -1.50 -1.94; Si 0.29 -2.17 1.68; H 0.19 -1.70 3.09; H 1.69 -2.15 1.21; H -0.05 -3.63 1.68; Si -1.84 -1.74 0.61; H -1.97 -2.60 -0.59; H -2.78 -0.59 0.50; H -2.43 -2.52 1.74"}, {"saddle_between": "an intermediate that of the reacting bonds has only the old Rh–N and the new Rh–Si and the products' complex, by descents in DFT", "imaginary_mode_cm-1": "207i", "enthalpy_over_the_free_reactants_at_298_K_kJ_mol": {"ωB97M-V": -22.3, "PW6B95-D3(BJ)": -14.1, "PBE0-D3(BJ)": -14.3, "r²SCAN-D4": -17.2, "range": "8.2 kJ/mol, 48% of their mean size", "signs": "agree"}, "of_which_zero_point_kJ_mol": 8.9, "entropy_at_298_K_J_mol_K": -187.9, "parting": ["Rh–N 2.20 Å, order 0.35; summed over that group's 2 donor atoms, 0.62", "Si–Si 3.25 Å, order 0.05"], "forming": ["Rh–Si 2.32 Å, order 0.92", "Si–N 1.89 Å, order 0.69"], "other_bonds_between_the_two": ["Rh–Si 2.57 Å, order 0.41"], "charge_on_the_first_reactants_atoms_e": 0.17, "structure_Å": "Rh 0.00 0.00 0.00; C 2.63 0.52 -2.02; H 3.28 -0.27 -1.60; H 2.05 0.08 -2.84; H 3.26 1.32 -2.45; N 1.71 1.02 -1.01; C 2.21 1.46 0.22; C 3.59 2.05 0.29; H 4.34 1.29 0.05; H 3.68 2.86 -0.44; H 3.81 2.44 1.29; N 1.36 1.28 1.16; C 1.49 1.73 2.53; H 0.57 2.26 2.82; H 1.60 0.85 3.19; H 2.35 2.40 2.69; C 0.66 -1.80 0.54; O 0.84 -2.88 0.84; C -1.72 0.46 0.50; O -2.78 0.74 0.84; Si 0.20 1.98 -1.62; H -1.20 1.80 -2.12; H 0.87 2.30 -2.93; H 0.23 3.17 -0.74; Si -1.06 -1.01 -1.80; H -2.44 -0.54 -2.11; H -0.24 -0.71 -3.01; H -1.14 -2.50 -1.72"}], "lowest_complexes_found": [{"what": "the products' complex", "enthalpy_over_the_free_reactants_at_298_K_kJ_mol": {"ωB97M-V": -100.8, "PW6B95-D3(BJ)": -93.7, "PBE0-D3(BJ)": -88.5, "r²SCAN-D4": -83.8, "range": "17.0 kJ/mol, 19% of their mean size", "signs": "agree"}, "entropy_at_298_K_J_mol_K": -173.4, "parting": ["Rh–N 2.11 Å, order 0.33", "Si–Si 3.66 Å, order 0.00"], "forming": ["Rh–Si 2.39 Å, order 0.81", "Si–N 1.77 Å, order 0.90"], "other_bonds_between_the_two": ["Rh–Si 2.98 Å, order 0.18", "C–Si 2.79 Å, order 0.16"], "charge_on_the_first_reactants_atoms_e": 0.14}, {"what": "an intermediate that of the reacting bonds has only the old Rh–N and the new Rh–Si", "enthalpy_over_the_free_reactants_at_298_K_kJ_mol": {"ωB97M-V": -67.8, "PW6B95-D3(BJ)": -53.7, "PBE0-D3(BJ)": -57.2, "r²SCAN-D4": -58.7, "range": "14.1 kJ/mol, 24% of their mean size", "signs": "agree"}, "entropy_at_298_K_J_mol_K": -162.0, "parting": ["Rh–N 2.08 Å, order 0.47; summed over that group's 2 donor atoms, 0.90", "Si–Si 3.06 Å, order 0.10"], "forming": ["Rh–Si 2.34 Å, order 0.87", "Si–N 2.76 Å, order 0.05"], "other_bonds_between_the_two": ["Rh–Si 2.34 Å, order 0.83"], "charge_on_the_first_reactants_atoms_e": 0.24}]}], "rates": {"caution": "Some of these results are doubtful; see the notes after them.", "°C": [100, 200, 300, 400], "log10_rate_constant_cm3_per_molecule_and_s": {"ωB97M-V": [-21.3, -20.0, -19.1, -18.4], "PW6B95-D3(BJ)": [-21.0, -19.7, -18.9, -18.3], "PBE0-D3(BJ)": [-20.7, -19.5, -18.7, -18.1], "r²SCAN-D4": [-20.8, -19.6, -18.7, -18.1], "range": [0.6, 0.5, 0.4, 0.3]}, "ωB97M-V_log10_chance_per_collision": [-11.8, -10.5, -9.7, -9.0], "ωB97M-V_limited_at_300_°C_by": "a saddle", "ωB97M-V_tunnelling_factor_at_the_highest_saddle": [1.0, 1.0, 1.0, 1.0], "notes_on_the_results": {"caution": ["The other search's path has no rate, and may lie lower, so the real rate may be far higher than the one given."]}}, "doubts": ["Some of these results are doubtful; see the notes after them."], "notes_on_the_results": {"doubts": ["The other search's path has no rate, and may lie lower, so the real rate may be far higher than the one given."]}, "run_times": ["search over shapes, conformers and spins, with the learned potential OrbMol-v2, 4 runs (8 to 20 atoms): 16 to 140 s each on 4 vCPUs (AMD EPYC, Intel Xeon).", "ωB97X-D3(BJ) relaxations and vibrations, and single points in four functionals, in PySCF (20 atoms): 1,319 s on 16 vCPUs (AMD EPYC).", "ωB97X-D3(BJ) relaxations and vibrations, and single points in four functionals, in PySCF (8 atoms): 60 s on 4 vCPUs (AMD EPYC).", "ωB97X-D3(BJ) relaxations and vibrations, and single points in four functionals, in PySCF, 2 runs (9 to 19 atoms): 368 to 588 s each on 8 vCPUs (AMD EPYC).", "search for a reaction's path, with the learned potential OrbMol-v2, 2 runs (28 atoms): 1,786 to 2,932 s each on 16 vCPUs (AMD EPYC).", "ωB97X-D3(BJ) saddle search and vibrations, and single points in four functionals, in PySCF, 3 runs (28 atoms): 7,829 to 11,904 s each on 16 vCPUs (AMD EPYC).", "ωB97X-D3(BJ) relaxation of a complex, its vibrations, and single points in four functionals, in PySCF, 3 runs (28 atoms): 5,274 to 6,731 s each on 16 vCPUs (AMD EPYC, Intel Xeon)."]}